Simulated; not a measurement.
{"property": "ideal shear strength", "host": "PtCoO2", "host_structure": "delafossite", "load": "shear on (0 0 0 1) along [0 -1 1 0]", "series": ["Ideal strengths of delafossite PtCoO2", "The ideal strength of delafossite crystals in shear on (0 0 0 1) along [0 -1 1 0]"], "definition": "The crystal's (0 0 0 1) planes, whose normal is z, are sheared evenly towards [0 -1 1 0], which is x, with its atoms and the other five stresses relaxed. The ideal strength is the first peak of the true stress against the engineering strain, along a path that keeps the cell's periodicity and the symmetry that the load leaves. It is an upper bound for a crystal with no defects, and real ones usually fail far below it.", "method": "r²SCAN, PBEsol and RPBE each relaxed the crystal and followed its own path, in VASP 6.6.1 (a patched build), in a cell of 4 atoms with 5,324 k-points and Methfessel–Paxton smearing of 0.2 eV. All values are from plane waves to 600 eV and the PAW datasets Pt_sv_GW, Co_sv_GW and O_GW_new. Stresses were corrected for the basis's Pulay stress. An optimiser of ours relaxed whatever the load's symmetry leaves free, until what was left should change the stress by about 1% or 0.02 GPa, though a point, even the peak, can be some 6% high where the crystal is about to give way. The highest point was then nudged, within that symmetry, and relaxed again more tightly. A fall of under 2% or 0.12 GPa isn't counted as a peak. The peak is the highest calculated point, so its strain can be off by half a step, and its stress can be about 2% low. The runs had no spin. r²SCAN's path was tested near its highest stress, and further back if it was unstable there. The test took the phonons by finite displacements (Phonopy), at the 3 wavevectors of a supercell of 12 atoms with 540 k-points, and long waves in every direction from the elastic constants under that stress. It misses instabilities at other wavevectors, and any that has healed by that strain. Wavevectors are in the conventional cell's reciprocal vectors. There is no spin–orbit coupling, zero-point motion or temperature.", "known_errors": "On the cases calculated so far, the main method missed its check against published measurements, most of them taken from abstracts or at second hand: a crystal's lowest limit in shear differed from the stress at an indenter's first pop-in by 38% (1.9 GPa) at the median of 22 crystals, and was the higher in 12, and the order was right in 83% of the pairs whose measurements differ by over 30%. In a sample of cases, a finer k-mesh with less smearing moved most peaks by under 1%, but several metals' by up to 7%. Where a curve pauses, the mesh can also decide whether that pause counts as the first peak, and so change the value severalfold. Single points in a second code, our DFT code, on the same structures gave most peak stresses within 2%, and all over 1 GPa within 6%. A metal's first slope is less certain than its peak. ", "doubts": ["Some of these results are doubtful; see the notes after them."], "peak_stress_GPa": {"r2SCAN": 35.5, "PBEsol": 32.0, "RPBE": 27.8}, "agreement": "The methods span 7.7 GPa, or 24% of their mean size.", "strain_at_the_peak_percent": {"r2SCAN": 35.0, "PBEsol": 35.0, "RPBE": 35.0}, "how_the_path_ends": {"r2SCAN, PBEsol and RPBE": "The stress passes through a smooth peak."}, "earlier_instability": "In r²SCAN no tested phonon or long wave is clearly unstable at a strain of 35.0%, where the stress is 100% of its highest.", "peak_stress_over_modulus_under_this_load_r2SCAN": 0.416, "unstrained_crystal": {"space_group": "R-3m (166)", "conventional_cell_to_which_the_indices_refer": {"r2SCAN": {"a_ang": 2.823, "c_ang": 17.803, "gamma": 120.0}, "PBEsol": {"a_ang": 2.81, "c_ang": 17.712, "gamma": 120.0}, "RPBE": {"a_ang": 2.881, "c_ang": 18.02, "gamma": 120.0}}, "modulus_under_this_load_from_the_elastic_constants_r2SCAN_GPa": 85, "the_same_from_a_parabola_through_the_path's_first_three_points_r2SCAN_GPa": 84, "structure_r2SCAN": {"cell_ang": [[-0.815, 1.411, 5.934], [-0.815, -1.411, 5.934], [1.63, 0.0, 5.934]], "atoms_ang": ["Pt 0.000 0.000 0.000", "Co 0.000 0.000 8.902", "O 0.000 0.000 1.999", "O 0.000 0.000 15.804"]}}, "path_r2SCAN": {"columns": ["strain_percent", "stress_GPa", "energy_meV_per_atom", "volume_change_percent", "strain_along_z_percent", "the_Pt–O_bond_that_stretches_most_ang"], "rows": ["0.0 | 0.0 | 0.0 | 0.0 | 0.0 | 1.999", "1.4 | 1.19 | 0.5 | 0.0 | 0.0 | 1.999", "3.5 | 3.0 | 3.3 | 0.0 | 0.0 | 2.0", "7.0 | 6.09 | 13.4 | -0.1 | -0.2 | 2.003", "10.5 | 9.34 | 30.6 | -0.3 | -0.3 | 2.007", "14.0 | 12.8 | 55.3 | -0.5 | -0.6 | 2.014", "17.5 | 16.5 | 88.0 | -0.8 | -0.9 | 2.023", "21.0 | 20.4 | 129.3 | -1.0 | -1.1 | 2.037", "24.5 | 24.5 | 179.8 | -1.3 | -1.3 | 2.054", "28.0 | 28.7 | 240.1 | -1.5 | -1.4 | 2.078", "31.5 | 32.6 | 310.6 | -1.6 | -1.2 | 2.111", "35.0 | 35.5 | 391.4 | -1.6 | -0.5 | 2.163", "38.5 | 34.6 | 478.9 | -1.1 | 1.3 | 2.258"]}, "tests_of_stability_r2SCAN": {"columns": ["strain_percent", "lowest_phonon", "stiffness_of_the_softest_long_wave_GPa"], "rows": ["35.0 | 2.84 THz at Γ | 35.3"]}, "path_PBEsol_strain_percent_and_stress_GPa": "0.0 0.0; 1.4 1.17; 3.5 2.92; 7.0 5.91; 10.5 8.99; 14.0 12.2; 17.5 15.6; 21.0 19.2; 24.5 22.9; 28.0 26.6; 31.5 29.9; 35.0 32.0; 36.8 31.7; 38.5 28.1", "path_RPBE_strain_percent_and_stress_GPa": "0.0 0.0; 1.4 1.08; 3.5 2.7; 7.0 5.47; 10.5 8.26; 14.0 11.2; 17.5 14.3; 21.0 17.4; 24.5 20.7; 28.0 23.8; 31.5 26.6; 33.2 27.4; 35.0 27.8; 35.9 27.3; 36.8 25.9; 38.5 0.02", "at_the_highest_stress_r2SCAN": {"space_group": "C2/m (12)", "stresses_xx_yy_zz_yz_xz_xy_GPa_tension_positive": [0.02, 0.0, 0.02, 0.0, 35.5, 0.0], "bonds_in_the_cell_with_their_lengths_unstrained_and_here_ang": ["2 Pt–O: 2.00 to 2.16", "4 Co–O: 1.90 to 1.95", "2 Co–O: 1.90 to 1.82"], "structure": {"cell_ang": [[1.268, 1.408, 5.902], [1.268, -1.408, 5.902], [3.694, 0.0, 5.902]], "atoms_ang": ["Pt 0.000 0.000 0.000", "Co 3.116 0.000 8.854", "O 0.944 0.000 1.946", "O 5.287 0.000 15.761"]}}, "notes_on_the_results": {"doubts": ["At the highest stress, r²SCAN has a state with moments of up to 0.11 μB that is 0.9 meV an atom lower. On the same structure its stress is about 35.4 GPa, against 35.5 without spin."]}, "run_times": ["r²SCAN relaxation of the crystal, in VASP (4 atoms): 6,281 s on 16 vCPUs (AMD EPYC).", "r²SCAN relaxations along the path, in VASP, 13 runs (4 atoms): 1,415 to 4,433 s each on 16 vCPUs (AMD EPYC, Intel Xeon).", "r²SCAN single point at the peak, and a trial of moments, in VASP (4 atoms): 4,742 s on 16 vCPUs (AMD EPYC).", "r²SCAN phonons and stiffness of the unstrained crystal, in VASP (32 atoms): 22,927 s on 32 vCPUs (AMD EPYC).", "r²SCAN phonons and stiffness of the strained crystal, in VASP (12 atoms): 11,143 s on 32 vCPUs (Intel Xeon).", "PBEsol relaxation of the crystal, in VASP (4 atoms): 387 s on 16 vCPUs (AMD EPYC).", "PBEsol relaxations along the path, in VASP, 5 runs (4 atoms): 1,219 to 1,397 s each on 16 vCPUs (AMD EPYC, Intel Xeon).", "RPBE relaxation of the crystal, in VASP (4 atoms): 739 s on 16 vCPUs (AMD EPYC).", "RPBE relaxations along the path, in VASP, 8 runs (4 atoms): 1,312 to 34,846 s each on 16 vCPUs (AMD EPYC)."]}